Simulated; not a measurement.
{"series": "added HBr, on bare amorphous InGaZnO₄", "what_changes": "the coverage", "about": "These values are gathered from the members' own records, and the series may have further members that aren't given here. A pair of members is compared in the methods that have both. The methods disagree on it if two put it in opposite orders, each by more than any stated margin, and it's otherwise too close to tell if one is within that margin. Signs are counted likewise. A percentage is null where the mean size is within the margin. Agreement between methods doesn't show that they're right.", "quantities": [{"quantity": "the mean energy of HBr(g) → HBr(surface, split or whole), in eV", "methods_and_checks": ["r²SCAN+rVV10, on the lowest structures that a search on learned potentials and DFT's relaxations found. A mean or a change counts from the starting surface. RPBE, rev-vdW-DF2 and HSE06 are single points on the r²SCAN+rVV10 structures and lattice, and of those only rev-vdW-DF2 has dispersion. The cell keeps the untreated lattice, so a modified layer can be strained. Energies have no zero-point, thermal or spin–orbit terms, and none is a barrier. These values haven't been checked against measurements."], "members": [{"member": "0.9 per nm²", "note": "The added atoms lie on the surface, and break none of its back bonds. Still whole: 0 of the 1 HBr.", "r²SCAN+rVV10": -2.83, "RPBE": -2.0, "rev-vdW-DF2": -2.48, "HSE06": -2.55}, {"member": "1.7 per nm²", "note": "Back bonds broken in the cell: 1. Added atoms that lie beneath a neighbour, other than H on N, O or a halogen: 0. Still whole: 0 of the 2 HBr.", "r²SCAN+rVV10": -2.59, "RPBE": -1.84, "rev-vdW-DF2": -2.27, "HSE06": -2.36}, {"member": "3.4 per nm²", "note": "Back bonds broken in the cell: 4. Added atoms that lie beneath a neighbour, other than H on N, O or a halogen: 0. Atoms other than H, N, O, S and halogens that lie over 1.2 Å from the starting places that they best match: 1 Zn (up to 1.6 Å). Still whole: 0 of the 4 HBr. New bonds among the surface's own atoms: 2 In–O, 2 Ga–O and 1 Zn–O.", "r²SCAN+rVV10": -2.6, "RPBE": -1.72, "rev-vdW-DF2": -2.28, "HSE06": -2.24}, {"member": "6.0 per nm²", "note": "Back bonds broken in the cell: 8. Added atoms that lie beneath a neighbour, other than H on N, O or a halogen: 0. Atoms other than H, N, O, S and halogens that lie over 1.2 Å from the starting places that they best match: 2 Zn (up to 1.8 Å). Still whole: 0 of the 7 HBr. New bonds among the surface's own atoms: 2 In–O, 1 Zn–O and 1 Ga–O. Formed, and still on the surface: 1 H₂O.", "r²SCAN+rVV10": -2.11, "RPBE": -1.34, "rev-vdW-DF2": -1.87, "HSE06": -1.79}, {"member": "7.7 per nm²", "note": "Back bonds broken in the cell: 13. Added atoms that lie beneath a neighbour, other than H on N, O or a halogen: 1. Atoms other than H, N, O, S and halogens that lie over 1.2 Å from the starting places that they best match: 1 Ga (up to 4.8 Å), 1 In (up to 4.9 Å; 1 lifted by over 1.5 Å, and at most 2.0) and 2 Zn (up to 5.1 Å; 2 lifted by over 1.5 Å, and at most 3.2). Still whole: 0 of the 9 HBr. New bonds among the surface's own atoms: 2 Zn–O, 2 Ga–O and 2 In–O. Formed, and still on the surface: 2 H₂O (2 bonded to an atom of the surface).", "r²SCAN+rVV10": -1.89, "RPBE": -1.27, "rev-vdW-DF2": -1.69, "HSE06": -1.66}, {"member": "12.0 per nm²", "note": "Back bonds broken in the cell: 19. Added atoms that lie beneath a neighbour, other than H on N, O or a halogen: 6. Atoms other than H, N, O, S and halogens that lie over 1.2 Å from the starting places that they best match: 1 Ga (up to 2.0 Å), 1 In (up to 6.8 Å; 1 lifted by over 1.5 Å, and at most 4.7) and 3 Zn (up to 7.4 Å; 3 lifted by over 1.5 Å, and at most 6.0). Still whole: 0 of the 14 HBr. New bonds among the surface's own atoms: 1 In–O, 2 Zn–O and 2 Ga–O. Formed, and still on the surface: 3 H₂O (2 bonded to an atom of the surface).", "r²SCAN+rVV10": -1.66, "RPBE": -1.11, "rev-vdW-DF2": -1.5, "HSE06": -1.47}], "agreement": {"margin": 0.03, "all methods": {"on_each_member's_sign": {"agree": 6, "disagree": 0}, "on_each_pair's_order": {"agree": 14, "disagree": 0, "too_close_to_tell": 1}}, "RPBE against r²SCAN+rVV10": {"on_each_member's_sign": {"agree": 6, "disagree": 0}, "on_each_pair's_order": {"agree": 14, "disagree": 0, "too_close_to_tell": 1}, "mean_difference": 0.733, "mean_absolute_difference_as_percent_of_the_mean_size": 32.2, "mean_absolute_difference_in_changes_between_members_as_percent_of_their_mean_size": 27.2}, "rev-vdW-DF2 against r²SCAN+rVV10": {"on_each_member's_sign": {"agree": 6, "disagree": 0}, "on_each_pair's_order": {"agree": 14, "disagree": 0, "too_close_to_tell": 1}, "mean_difference": 0.265, "mean_absolute_difference_as_percent_of_the_mean_size": 11.6, "mean_absolute_difference_in_changes_between_members_as_percent_of_their_mean_size": 16.4}, "HSE06 against r²SCAN+rVV10": {"on_each_member's_sign": {"agree": 6, "disagree": 0}, "on_each_pair's_order": {"agree": 14, "disagree": 0, "too_close_to_tell": 1}, "mean_difference": 0.268, "mean_absolute_difference_as_percent_of_the_mean_size": 11.8, "mean_absolute_difference_in_changes_between_members_as_percent_of_their_mean_size": 13.8}}}, {"quantity": "the rise of the vacuum level over the slab's inside, in eV", "methods_and_checks": [{"for": ["0.9 per nm²"], "about": "r²SCAN+rVV10, on the lowest structures that a search on learned potentials and DFT's relaxations found. A mean or a change counts from the starting surface. RPBE, rev-vdW-DF2 and HSE06 are single points on the r²SCAN+rVV10 structures and lattice, and of those only rev-vdW-DF2 has dispersion. The cell keeps the untreated lattice, so a modified layer can be strained. Energies have no zero-point, thermal or spin–orbit terms, and none is a barrier. These values haven't been checked against measurements."}, {"for": ["1.7 per nm²", "3.4 per nm²", "6.0 per nm²", "7.7 per nm²", "12.0 per nm²"], "about": "r²SCAN+rVV10, on the lowest structures that a search on learned potentials and DFT's relaxations found. A mean or a change counts from the starting surface. RPBE, rev-vdW-DF2 and HSE06 are single points on the r²SCAN+rVV10 structures and lattice, and of those only rev-vdW-DF2 has dispersion. The cell keeps the untreated lattice, so a modified layer can be strained. Energies have no zero-point, thermal or spin–orbit terms, and none is a barrier. These values haven't been checked against measurements. A rebuilt layer's shift of levels depends on the structure that its search ended in, which all the methods share. In 76 such layers a second search moved it by a mean 22% (0.24 eV) in r²SCAN+rVV10, and by up to 2 eV, with a change of sign. It moved 78 plain overlayers' shifts by a mean 4%, and seven of those by 0.05 to 0.5 eV."}], "members": [{"member": "0.9 per nm²", "r²SCAN+rVV10": -0.13, "RPBE": -0.11, "rev-vdW-DF2": -0.13, "HSE06": -0.12}, {"member": "1.7 per nm²", "r²SCAN+rVV10": 0.14, "RPBE": 0.17, "rev-vdW-DF2": 0.11, "HSE06": 0.16}, {"member": "3.4 per nm²", "r²SCAN+rVV10": -0.38, "RPBE": -0.3, "rev-vdW-DF2": -0.39, "HSE06": -0.38}, {"member": "6.0 per nm²", "r²SCAN+rVV10": 0.22, "RPBE": 0.27, "rev-vdW-DF2": 0.15, "HSE06": 0.25}, {"member": "7.7 per nm²", "r²SCAN+rVV10": 0.84, "RPBE": 0.85, "rev-vdW-DF2": 0.72, "HSE06": 0.88}, {"member": "12.0 per nm²", "r²SCAN+rVV10": 0.39, "RPBE": 0.44, "rev-vdW-DF2": 0.31, "HSE06": 0.44}], "agreement": {"margin": 0.03, "all methods": {"on_each_member's_sign": {"agree": 6, "disagree": 0}, "on_each_pair's_order": {"agree": 15, "disagree": 0}}, "RPBE against r²SCAN+rVV10": {"on_each_member's_sign": {"agree": 6, "disagree": 0}, "on_each_pair's_order": {"agree": 15, "disagree": 0}, "mean_difference": 0.04, "mean_absolute_difference_as_percent_of_the_mean_size": 11.4, "mean_absolute_difference_in_changes_between_members_as_percent_of_their_mean_size": 5.9}, "rev-vdW-DF2 against r²SCAN+rVV10": {"on_each_member's_sign": {"agree": 6, "disagree": 0}, "on_each_pair's_order": {"agree": 15, "disagree": 0}, "mean_difference": -0.0517, "mean_absolute_difference_as_percent_of_the_mean_size": 14.8, "mean_absolute_difference_in_changes_between_members_as_percent_of_their_mean_size": 11.0}, "HSE06 against r²SCAN+rVV10": {"on_each_member's_sign": {"agree": 6, "disagree": 0}, "on_each_pair's_order": {"agree": 15, "disagree": 0}, "mean_difference": 0.025, "mean_absolute_difference_as_percent_of_the_mean_size": 7.1, "mean_absolute_difference_in_changes_between_members_as_percent_of_their_mean_size": 4.5}}}, {"quantity": "the energy to take off ZnBr₂(g), in eV", "methods_and_checks": ["r²SCAN+rVV10. Each value is one local removal from the lowest structure that a search found, with ligands from within 5 Å. What stays behind was only relaxed, so a value is an upper bound, and can jump by several eV between members with the atom that was within reach and how well its hole heals. All the methods share those structures, so their agreement doesn't make such a jump a trend in etching. None has been checked against a measurement. RPBE, rev-vdW-DF2 and HSE06 are single points on the r²SCAN+rVV10 structures and lattice, and of those only rev-vdW-DF2 has dispersion. The cell keeps the untreated lattice, so a modified layer can be strained. Energies have no zero-point, thermal or spin–orbit terms, and none is a barrier."], "members": [{"member": "1.7 per nm²", "note": "Bonds cut: 3 Zn–O, 1 Zn–Br and 1 Ga–Br. It had 1 of its 2 ligands, and took 1 from other atoms.", "r²SCAN+rVV10": 3.58, "RPBE": 1.82, "rev-vdW-DF2": 2.97, "HSE06": 2.75}, {"member": "3.4 per nm²", "note": "Bonds cut: 3 Zn–O, 1 In–Br and 1 Zn–Br. It had 1 of its 2 ligands, and took 1 from other atoms.", "r²SCAN+rVV10": 4.11, "RPBE": 2.3, "rev-vdW-DF2": 3.48, "HSE06": 3.22}, {"member": "6.0 per nm²", "note": "Bonds cut: 3 Zn–O, 1 Zn–Br and 1 Ga–Br. It had 1 of its 2 ligands, and took 1 from other atoms. With the rest in its lowest known form it would be 2.30 eV in r²SCAN+rVV10.", "r²SCAN+rVV10": 2.43, "RPBE": 0.23, "rev-vdW-DF2": 1.88, "HSE06": 1.25}, {"member": "7.7 per nm²", "note": "Bonds cut: 2 Zn–O and 1 Zn–Br. It had 2 of its 2 ligands already.", "r²SCAN+rVV10": 1.92, "RPBE": 0.16, "rev-vdW-DF2": 1.43, "HSE06": 1.01}, {"member": "12.0 per nm²", "note": "Bonds cut: 3 Zn–Br. It had 2 of its 2 ligands already.", "r²SCAN+rVV10": 2.11, "RPBE": 0.68, "rev-vdW-DF2": 1.75, "HSE06": 1.37}], "agreement": {"margin": 0.03, "all methods": {"on_each_member's_sign": {"agree": 5, "disagree": 0}, "on_each_pair's_order": {"agree": 9, "disagree": 1}}, "RPBE against r²SCAN+rVV10": {"on_each_member's_sign": {"agree": 5, "disagree": 0}, "on_each_pair's_order": {"agree": 9, "disagree": 1}, "mean_difference": -1.79, "mean_absolute_difference_as_percent_of_the_mean_size": 63.3, "mean_absolute_difference_in_changes_between_members_as_percent_of_their_mean_size": 27.2}, "rev-vdW-DF2 against r²SCAN+rVV10": {"on_each_member's_sign": {"agree": 5, "disagree": 0}, "on_each_pair's_order": {"agree": 10, "disagree": 0}, "mean_difference": -0.528, "mean_absolute_difference_as_percent_of_the_mean_size": 18.7, "mean_absolute_difference_in_changes_between_members_as_percent_of_their_mean_size": 11.3}, "HSE06 against r²SCAN+rVV10": {"on_each_member's_sign": {"agree": 5, "disagree": 0}, "on_each_pair's_order": {"agree": 9, "disagree": 1}, "mean_difference": -0.91, "mean_absolute_difference_as_percent_of_the_mean_size": 32.2, "mean_absolute_difference_in_changes_between_members_as_percent_of_their_mean_size": 16.4}}}, {"quantity": "the energy to take off H₂O(g), in eV", "methods_and_checks": ["r²SCAN+rVV10. Each value is one local removal from the lowest structure that a search found, with ligands from within 5 Å. What stays behind was only relaxed, so a value is an upper bound, and can jump by several eV between members with the atom that was within reach and how well its hole heals. All the methods share those structures, so their agreement doesn't make such a jump a trend in etching. None has been checked against a measurement. RPBE, rev-vdW-DF2 and HSE06 are single points on the r²SCAN+rVV10 structures and lattice, and of those only rev-vdW-DF2 has dispersion. The cell keeps the untreated lattice, so a modified layer can be strained. Energies have no zero-point, thermal or spin–orbit terms, and none is a barrier."], "members": [{"member": "1.7 per nm²", "note": "Bonds cut: 1 Ga–O and 1 O–H. It had 1 of its 2 ligands, and took 1 from other atoms. With the rest in its lowest known form it would be 1.73 eV in r²SCAN+rVV10.", "r²SCAN+rVV10": 2.38, "RPBE": 1.57, "rev-vdW-DF2": 2.07, "HSE06": 2.12}, {"member": "3.4 per nm²", "note": "Bonds cut: 1 In–O, 1 Ga–O and 1 O–H. It had 1 of its 2 ligands, and took 1 from other atoms.", "r²SCAN+rVV10": 2.03, "RPBE": 1.07, "rev-vdW-DF2": 1.66, "HSE06": 1.63}, {"member": "6.0 per nm²", "note": "Bonds cut: none. It had 2 of its 2 ligands already.", "r²SCAN+rVV10": 0.72, "RPBE": 0.27, "rev-vdW-DF2": 0.65, "HSE06": 0.52}, {"member": "7.7 per nm²", "note": "Bonds cut: 1 Zn–O. It had 2 of its 2 ligands already.", "r²SCAN+rVV10": 1.04, "RPBE": 0.27, "rev-vdW-DF2": 0.82, "HSE06": 0.67}, {"member": "12.0 per nm²", "note": "Bonds cut: 1 Zn–O. It had 2 of its 2 ligands already.", "r²SCAN+rVV10": 0.93, "RPBE": 0.5, "rev-vdW-DF2": 0.86, "HSE06": 0.7}], "agreement": {"margin": 0.03, "all methods": {"on_each_member's_sign": {"agree": 5, "disagree": 0}, "on_each_pair's_order": {"agree": 8, "disagree": 1, "too_close_to_tell": 1}}, "RPBE against r²SCAN+rVV10": {"on_each_member's_sign": {"agree": 5, "disagree": 0}, "on_each_pair's_order": {"agree": 8, "disagree": 1, "too_close_to_tell": 1}, "mean_difference": -0.684, "mean_absolute_difference_as_percent_of_the_mean_size": 48.2, "mean_absolute_difference_in_changes_between_members_as_percent_of_their_mean_size": 32.1}, "rev-vdW-DF2 against r²SCAN+rVV10": {"on_each_member's_sign": {"agree": 5, "disagree": 0}, "on_each_pair's_order": {"agree": 9, "disagree": 1}, "mean_difference": -0.208, "mean_absolute_difference_as_percent_of_the_mean_size": 14.6, "mean_absolute_difference_in_changes_between_members_as_percent_of_their_mean_size": 19.0}, "HSE06 against r²SCAN+rVV10": {"on_each_member's_sign": {"agree": 5, "disagree": 0}, "on_each_pair's_order": {"agree": 9, "disagree": 0, "too_close_to_tell": 1}, "mean_difference": -0.292, "mean_absolute_difference_as_percent_of_the_mean_size": 20.6, "mean_absolute_difference_in_changes_between_members_as_percent_of_their_mean_size": 12.2}}}, {"quantity": "the energy to take off GaBr₃(g), in eV", "methods_and_checks": ["r²SCAN+rVV10. Each value is one local removal from the lowest structure that a search found, with ligands from within 5 Å. What stays behind was only relaxed, so a value is an upper bound, and can jump by several eV between members with the atom that was within reach and how well its hole heals. All the methods share those structures, so their agreement doesn't make such a jump a trend in etching. None has been checked against a measurement. RPBE, rev-vdW-DF2 and HSE06 are single points on the r²SCAN+rVV10 structures and lattice, and of those only rev-vdW-DF2 has dispersion. The cell keeps the untreated lattice, so a modified layer can be strained. Energies have no zero-point, thermal or spin–orbit terms, and none is a barrier."], "members": [{"member": "3.4 per nm²", "note": "Bonds cut: 3 Ga–O, 2 Zn–Br and 1 Ga–Br. It had 1 of its 3 ligands, and took 2 from other atoms.", "r²SCAN+rVV10": 5.48, "RPBE": 3.64, "rev-vdW-DF2": 4.86, "HSE06": 4.71}, {"member": "6.0 per nm²", "note": "Bonds cut: 2 Ga–O and 1 Zn–Br. It had 2 of its 3 ligands, and took 1 from other atoms.", "r²SCAN+rVV10": 2.93, "RPBE": 0.87, "rev-vdW-DF2": 2.42, "HSE06": 1.89}, {"member": "7.7 per nm²", "note": "Bonds cut: 4 Ga–O, 1 In–Br and 4 Zn–Br. It had none of its 3 ligands, and took 3 from other atoms. With the rest in its lowest known form it would be 2.97 eV in r²SCAN+rVV10.", "r²SCAN+rVV10": 5.03, "RPBE": 1.85, "rev-vdW-DF2": 4.1, "HSE06": 3.42}, {"member": "12.0 per nm²", "note": "Bonds cut: 3 Ga–O, 1 Ga–Br and 1 Zn–Br. It had 1 of its 3 ligands, and took 2 from other atoms.", "r²SCAN+rVV10": 2.64, "RPBE": 0.15, "rev-vdW-DF2": 2.14, "HSE06": 1.29}], "agreement": {"margin": 0.03, "all methods": {"on_each_member's_sign": {"agree": 4, "disagree": 0}, "on_each_pair's_order": {"agree": 6, "disagree": 0}}, "RPBE against r²SCAN+rVV10": {"on_each_member's_sign": {"agree": 4, "disagree": 0}, "on_each_pair's_order": {"agree": 6, "disagree": 0}, "mean_difference": -2.39, "mean_absolute_difference_as_percent_of_the_mean_size": 59.5, "mean_absolute_difference_in_changes_between_members_as_percent_of_their_mean_size": 41.9}, "rev-vdW-DF2 against r²SCAN+rVV10": {"on_each_member's_sign": {"agree": 4, "disagree": 0}, "on_each_pair's_order": {"agree": 6, "disagree": 0}, "mean_difference": -0.64, "mean_absolute_difference_as_percent_of_the_mean_size": 15.9, "mean_absolute_difference_in_changes_between_members_as_percent_of_their_mean_size": 13.2}, "HSE06 against r²SCAN+rVV10": {"on_each_member's_sign": {"agree": 4, "disagree": 0}, "on_each_pair's_order": {"agree": 6, "disagree": 0}, "mean_difference": -1.19, "mean_absolute_difference_as_percent_of_the_mean_size": 29.7, "mean_absolute_difference_in_changes_between_members_as_percent_of_their_mean_size": 26.6}}}, {"quantity": "the energy to take off InBr₃(g), in eV", "methods_and_checks": ["r²SCAN+rVV10. Each value is one local removal from the lowest structure that a search found, with ligands from within 5 Å. What stays behind was only relaxed, so a value is an upper bound, and can jump by several eV between members with the atom that was within reach and how well its hole heals. All the methods share those structures, so their agreement doesn't make such a jump a trend in etching. None has been checked against a measurement. RPBE, rev-vdW-DF2 and HSE06 are single points on the r²SCAN+rVV10 structures and lattice, and of those only rev-vdW-DF2 has dispersion. The cell keeps the untreated lattice, so a modified layer can be strained. Energies have no zero-point, thermal or spin–orbit terms, and none is a barrier."], "members": [{"member": "6.0 per nm²", "note": "Bonds cut: 4 In–O and 3 Zn–Br. It had 1 of its 3 ligands, and took 2 from other atoms. With the rest in its lowest known form it would be 3.79 eV in r²SCAN+rVV10.", "r²SCAN+rVV10": 4.85, "RPBE": 1.91, "rev-vdW-DF2": 3.98, "HSE06": 3.43}, {"member": "7.7 per nm²", "note": "Bonds cut: 3 In–O, 1 Zn–Br and 1 Ga–Br. It had 2 of its 3 ligands, and took 1 from other atoms. With the rest in its lowest known form it would be 2.48 eV in r²SCAN+rVV10.", "r²SCAN+rVV10": 2.67, "RPBE": 0.31, "rev-vdW-DF2": 2.16, "HSE06": 1.3}, {"member": "12.0 per nm²", "note": "Bonds cut: 2 In–Br and 1 Zn–Br. It had 3 of its 3 ligands already.", "r²SCAN+rVV10": 2.03, "RPBE": 0.29, "rev-vdW-DF2": 1.64, "HSE06": 1.05}], "agreement": {"margin": 0.03, "all methods": {"on_each_member's_sign": {"agree": 3, "disagree": 0}, "on_each_pair's_order": {"agree": 2, "disagree": 0, "too_close_to_tell": 1}}, "RPBE against r²SCAN+rVV10": {"on_each_member's_sign": {"agree": 3, "disagree": 0}, "on_each_pair's_order": {"agree": 2, "disagree": 0, "too_close_to_tell": 1}, "mean_difference": -2.35, "mean_absolute_difference_as_percent_of_the_mean_size": 73.7, "mean_absolute_difference_in_changes_between_members_as_percent_of_their_mean_size": 42.6}, "rev-vdW-DF2 against r²SCAN+rVV10": {"on_each_member's_sign": {"agree": 3, "disagree": 0}, "on_each_pair's_order": {"agree": 3, "disagree": 0}, "mean_difference": -0.59, "mean_absolute_difference_as_percent_of_the_mean_size": 18.5, "mean_absolute_difference_in_changes_between_members_as_percent_of_their_mean_size": 17.0}, "HSE06 against r²SCAN+rVV10": {"on_each_member's_sign": {"agree": 3, "disagree": 0}, "on_each_pair's_order": {"agree": 3, "disagree": 0}, "mean_difference": -1.26, "mean_absolute_difference_as_percent_of_the_mean_size": 39.5, "mean_absolute_difference_in_changes_between_members_as_percent_of_their_mean_size": 15.6}}}]}